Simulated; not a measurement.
{"formula": "Mn2Pd9As", "space_group": "P4/mmm", "property": "orbital make-up of the electronic states", "method": {"name": "r²SCAN, with Löwdin's projections of the states", "program": "our DFT code", "known_error": "In our tests on 61 crystals, our DFT code and VASP agreed within 0.05 eV on a centre and 1 point on a share nine times in ten, but another choice of orbitals often changes a share by 10 to 60% of itself, and typically moves a centre by 0.1 eV, or by 0.3 for an early metal's d and 0.7 for a metal's p."}, "notes": ["Our DFT code projects the states on free atoms' orbitals, made orthogonal by Löwdin's method, and our own script averages over energy, so counts and shares are approximate.", "A shell's centre is the mean energy of the middle 80% of its filled states, over all its element's atoms, and its marks are the means around their 10% and 90% points. Its count includes its share of the bonds, so a formally empty shell has one too.", "Energies are from the Fermi level, and states are counted down to −12 eV, or −17 for As 4s and As 4p. A shell may have gaps between its marks, so its centre is a mean and needn't be a level. Weight in a distant band can pull a mark far out, and the centre too.", "Densities of states are of both spins, and are converged to about 5%, except beside narrow peaks and in dips. Those at the Fermi level are averaged over about 0.1 eV, so beside a steep edge they take in its tail.", "The rest of the states lies in shells that aren't named, such as most elements' outer s, or in no orbital, as between the atoms. Most metals' empty p shells aren't projected on, so their neighbours' counts and shares take in part of that weight.", "The remaining notes are on the crystal's structure and ground state.", "r²SCAN can give a metal moments that are too large, or that the real one lacks, and can choose the wrong order."], "caution": "The crystal's structure or ground state is in some doubt; see the notes after the results.", "values": {"filled_shells": {"Mn 3d": {"electrons_per_atom": 5.4, "centre_eV": -2.93, "lower_mark_eV": -4.6, "upper_mark_eV": -1.1}, "Pd 4d": {"electrons_per_atom": 9.3, "centre_eV": -2.75, "lower_mark_eV": -4.8, "upper_mark_eV": -0.8}, "As 4s": {"electrons_per_atom": 1.7, "centre_eV": -11.27, "lower_mark_eV": -12.7, "upper_mark_eV": -1.9}, "As 4p": {"electrons_per_atom": 3.2, "centre_eV": -4.93, "lower_mark_eV": -6.5, "upper_mark_eV": -1.4}}, "states_at_the_fermi_level_per_eV_per_atom": 0.68, "mean_states_per_eV_per_atom_in_ranges_from_the_fermi_level": {"−1.5 to 0 eV": 1.29, "−0.3 to 0 eV": 0.83, "0 to 0.3 eV": 0.53, "0 to 1.5 eV": 0.37}, "shares_at_the_fermi_level_percent": {"Pd 4d": 76, "As 4p": 5, "Mn 3d": 5, "the rest": 15}, "states_at_the_fermi_level_per_eV_per_atom_of_its_element": {"Mn 3d": 0.18, "Pd 4d": 0.69, "As 4s": 0.035, "As 4p": 0.37}}, "structure": {"cell": {"a": 3.906, "c": 11.729}, "sites": [["Mn", "2g", 0, 0, 0.3359], ["Pd", "1c", 0.5, 0.5, 0], ["Pd", "2e", 0, 0.5, 0.5], ["Pd", "2h", 0.5, 0.5, 0.3329], ["Pd", "4i", 0, 0.5, 0.1666], ["As", "1a", 0, 0, 0]], "relaxed_in": "r²SCAN", "starting_structure": "a guess, made by putting other elements into a known structure and scaling its cell"}, "ground_state": {"method": "r²SCAN", "program": "our DFT code", "energy_above_hull_meV_per_atom": 77, "magnetic_order": "ferromagnetic", "kind_of_order_is_decided_in_this_method": false}, "notes_on_the_results": {"notes": ["Within 1.5 eV of the Fermi level the density of states, per eV and atom and averaged over about 0.1 eV, is highest (2.23) at the lower end of that range. Within 1.5 eV of the Fermi level it is lowest (0.27) at the upper end of that range.", "The remaining notes are on the crystal's structure and ground state.", "The magnetic order is undecided, since the lowest states are too close to rank with confidence."]}, "run_times": {"this_property": ["Our DFT code, r²SCAN single point with density of states (12 atoms, 243 k-points, 1,734-point k-mesh for the density of states, spin-polarised): 55 s on 16 vCPUs (AMD EPYC)."]}}